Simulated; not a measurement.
{"series": "Wet etching by OH⁻, with 3 further water molecules: Si(OH)–NHSiH₃, with OH or NHSiH₃ on the centre", "what_changes": "the number of NHSiH₃ groups on the centre", "about": "These values are gathered from the members' own records, and the series may have further members that aren't given here. A pair of members is compared in the methods that have both. The methods disagree on it if two put it in opposite orders, each by more than any stated margin, and it's otherwise too close to tell if one is within that margin. Signs are counted likewise. A percentage is null where the mean size is within the margin. Agreement between methods doesn't show that they're right.", "quantities": [{"quantity": "the free-energy barrier at 25 °C, in kJ/mol, as the largest rise from the separate reactants, their complex or an intermediate", "methods_and_checks": ["Each cluster is a free molecule, whose name gives the bond that breaks after a dash, or as atoms 1 and 2 of its SMILES, and one step's rate isn't a film's etch rate. The functionals' values are def2-TZVPD single points by PySCF 2.15.1, in SMD water unless another continuum is named, on B3LYP-D4's structures, which a learned potential proposed, and with B3LYP-D4's vibrations. Any CCSD(T) is Psi4 1.11's DLPNO, with MP2's correction to the basis limit and ωB97M-V's solvation. The separate reactants are the cluster alone, and the etchant with its waters, each at 1 mol/L but for water, which is pure. Every method's barrier is along the path whose top is the lowest found by ωB97M-V, though it may start from a minimum beside that path, and every method's highest free energy is on that same path, which needn't be the lowest by the other methods. These calculations missed their check against measurements. ωB97M-V's barriers are 13 kJ/mol (17%) off on average for molecules in water, and order 49 of 53 clearly different pairs rightly, but its differences are about as far off as the measured ones are large. Against films' etch rates it's 27 kJ/mol (30%) off for Si, Ge and their compounds, and 44 (54%) too low for metals' oxides. It orders only 24 of 35 clear pairs of films rightly, and wrongly makes nitride faster than silica in dilute HF, and Ge slower than Si in H₂O₂.", "Water's own path also runs in such a bath, so a barrier above water's doesn't mean that this etchant slows the step."], "members": [{"member": "Si(OH)₃–NHSiH₃", "note": "Associative.", "ωB97M-V": 56.9, "PBE0-D3(BJ)": 59.8, "r²SCAN-D4": 52.4, "LC-ωPBE-D3(BJ)": 55.4, "CCSD(T)": 60.0, "ωB97M-V in C-PCM": 58.8}, {"member": "Si(NHSiH₃)(OH)₂–NHSiH₃", "note": "Associative.", "ωB97M-V": 63.8, "PBE0-D3(BJ)": 70.2, "r²SCAN-D4": 64.8, "LC-ωPBE-D3(BJ)": 68.9, "ωB97M-V in C-PCM": 59.8}, {"member": "Si(NHSiH₃)₂(OH)–NHSiH₃", "note": "Associative.", "ωB97M-V": 58.7, "PBE0-D3(BJ)": 64.0, "r²SCAN-D4": 56.0, "LC-ωPBE-D3(BJ)": 62.2, "CCSD(T)": 62.3, "ωB97M-V in C-PCM": 59.5}], "agreement": {"margin": 4.0, "all methods": {"on_each_member's_sign": {"agree": 3, "disagree": 0}, "on_each_pair's_order": {"agree": 0, "disagree": 0, "too_close_to_tell": 3}}, "PBE0-D3(BJ) against ωB97M-V": {"on_each_member's_sign": {"agree": 3, "disagree": 0}, "on_each_pair's_order": {"agree": 2, "disagree": 0, "too_close_to_tell": 1}, "mean_difference": 4.87, "mean_absolute_difference_as_percent_of_the_mean_size": 8.1, "mean_absolute_difference_in_changes_between_members_as_percent_of_their_mean_size": 50.7}, "r²SCAN-D4 against ωB97M-V": {"on_each_member's_sign": {"agree": 3, "disagree": 0}, "on_each_pair's_order": {"agree": 2, "disagree": 0, "too_close_to_tell": 1}, "mean_difference": -2.07, "mean_absolute_difference_as_percent_of_the_mean_size": 4.6, "mean_absolute_difference_in_changes_between_members_as_percent_of_their_mean_size": 79.7}, "LC-ωPBE-D3(BJ) against ωB97M-V": {"on_each_member's_sign": {"agree": 3, "disagree": 0}, "on_each_pair's_order": {"agree": 2, "disagree": 0, "too_close_to_tell": 1}, "mean_difference": 2.37, "mean_absolute_difference_as_percent_of_the_mean_size": 5.6, "mean_absolute_difference_in_changes_between_members_as_percent_of_their_mean_size": 95.7}, "ωB97M-V in C-PCM against ωB97M-V": {"on_each_member's_sign": {"agree": 3, "disagree": 0}, "on_each_pair's_order": {"agree": 0, "disagree": 0, "too_close_to_tell": 3}, "mean_difference": -0.433, "mean_absolute_difference_as_percent_of_the_mean_size": 3.7, "mean_absolute_difference_in_changes_between_members_as_percent_of_their_mean_size": 85.5}, "CCSD(T) against ωB97M-V": {"on_each_member's_sign": {"agree": 2, "disagree": 0}, "on_each_pair's_order": {"agree": 0, "disagree": 0, "too_close_to_tell": 1}, "mean_difference": 3.35, "mean_absolute_difference_as_percent_of_the_mean_size": 5.8, "mean_absolute_difference_in_changes_between_members_as_percent_of_their_mean_size": null}}}, {"quantity": "the path's highest free energy above the separate reactants at 25 °C, in kJ/mol", "methods_and_checks": ["Each cluster is a free molecule, whose name gives the bond that breaks after a dash, or as atoms 1 and 2 of its SMILES, and one step's rate isn't a film's etch rate. The functionals' values are def2-TZVPD single points by PySCF 2.15.1, in SMD water unless another continuum is named, on B3LYP-D4's structures, which a learned potential proposed, and with B3LYP-D4's vibrations. Any CCSD(T) is Psi4 1.11's DLPNO, with MP2's correction to the basis limit and ωB97M-V's solvation. The separate reactants are the cluster alone, and the etchant with its waters, each at 1 mol/L but for water, which is pure. Every method's barrier is along the path whose top is the lowest found by ωB97M-V, though it may start from a minimum beside that path, and every method's highest free energy is on that same path, which needn't be the lowest by the other methods. These calculations missed their check against measurements. ωB97M-V's barriers are 13 kJ/mol (17%) off on average for molecules in water, and order 49 of 53 clearly different pairs rightly, but its differences are about as far off as the measured ones are large. Against films' etch rates it's 27 kJ/mol (30%) off for Si, Ge and their compounds, and 44 (54%) too low for metals' oxides. It orders only 24 of 35 clear pairs of films rightly, and wrongly makes nitride faster than silica in dilute HF, and Ge slower than Si in H₂O₂.", "Water's own path also runs in such a bath, so a barrier above water's doesn't mean that this etchant slows the step."], "members": [{"member": "Si(OH)₃–NHSiH₃", "ωB97M-V": 46.2, "PBE0-D3(BJ)": 45.8, "r²SCAN-D4": 35.6, "LC-ωPBE-D3(BJ)": 49.3, "CCSD(T)": 50.0, "ωB97M-V in C-PCM": 45.4}, {"member": "Si(NHSiH₃)(OH)₂–NHSiH₃", "ωB97M-V": 50.7, "PBE0-D3(BJ)": 55.2, "r²SCAN-D4": 47.4, "LC-ωPBE-D3(BJ)": 58.8, "ωB97M-V in C-PCM": 46.8}, {"member": "Si(NHSiH₃)₂(OH)–NHSiH₃", "ωB97M-V": 49.9, "PBE0-D3(BJ)": 53.6, "r²SCAN-D4": 42.9, "LC-ωPBE-D3(BJ)": 55.6, "CCSD(T)": 53.4, "ωB97M-V in C-PCM": 48.0}], "agreement": {"margin": 4.0, "all methods": {"on_each_member's_sign": {"agree": 3, "disagree": 0}, "on_each_pair's_order": {"agree": 0, "disagree": 0, "too_close_to_tell": 3}}, "PBE0-D3(BJ) against ωB97M-V": {"on_each_member's_sign": {"agree": 3, "disagree": 0}, "on_each_pair's_order": {"agree": 1, "disagree": 0, "too_close_to_tell": 2}, "mean_difference": 2.6, "mean_absolute_difference_as_percent_of_the_mean_size": 5.9, "mean_absolute_difference_in_changes_between_members_as_percent_of_their_mean_size": null}, "r²SCAN-D4 against ωB97M-V": {"on_each_member's_sign": {"agree": 3, "disagree": 0}, "on_each_pair's_order": {"agree": 1, "disagree": 0, "too_close_to_tell": 2}, "mean_difference": -6.97, "mean_absolute_difference_as_percent_of_the_mean_size": 14.2, "mean_absolute_difference_in_changes_between_members_as_percent_of_their_mean_size": null}, "LC-ωPBE-D3(BJ) against ωB97M-V": {"on_each_member's_sign": {"agree": 3, "disagree": 0}, "on_each_pair's_order": {"agree": 1, "disagree": 0, "too_close_to_tell": 2}, "mean_difference": 5.63, "mean_absolute_difference_as_percent_of_the_mean_size": 11.5, "mean_absolute_difference_in_changes_between_members_as_percent_of_their_mean_size": null}, "ωB97M-V in C-PCM against ωB97M-V": {"on_each_member's_sign": {"agree": 3, "disagree": 0}, "on_each_pair's_order": {"agree": 0, "disagree": 0, "too_close_to_tell": 3}, "mean_difference": -2.2, "mean_absolute_difference_as_percent_of_the_mean_size": 4.5, "mean_absolute_difference_in_changes_between_members_as_percent_of_their_mean_size": null}, "CCSD(T) against ωB97M-V": {"on_each_member's_sign": {"agree": 2, "disagree": 0}, "on_each_pair's_order": {"agree": 0, "disagree": 0, "too_close_to_tell": 1}, "mean_difference": 3.65, "mean_absolute_difference_as_percent_of_the_mean_size": 7.6, "mean_absolute_difference_in_changes_between_members_as_percent_of_their_mean_size": null}}}]}